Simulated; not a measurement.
{"subject": "Diffusion of Cu along the (11-24)[1-100] symmetric tilt boundary of Ru (hcp)", "series": ["Solutes and the host's own atoms diffusing along the (11-24)[1-100] symmetric tilt boundary of Ru (hcp), in which the moving element changes", "Diffusion of Cu along grain boundaries of Ru (hcp), in which the boundary changes", "Diffusion of Cu along the (11-24)[1-100] symmetric tilt boundary of metals, in which the host changes"], "method": "Plane-wave PAW r²SCAN, at a cutoff of 450 eV, with no spin–orbit coupling, zero-point energy, tunnelling or entropy. The periodic cell has 120 sites and one defect, 8.3 Å from its images. Its size is fixed, as are the atoms at its second boundary, 12.9 Å away. The perfect crystal's cell has 96 sites, and meshes that are about as dense. A learned potential proposed the defect's forms and the hops between them, some of several atoms at once, within about 4.5 Å of the boundary. An optimiser of ours then relaxed on r²SCAN's forces the forms that might be lowest, and the forms and saddles of the lowest routes, aiming at 0.03 eV/Å, on 6 k-points and with a Gaussian smearing of 0.25 eV. Those runs had no spin. It passed by those of the host's hops that the potential, corrected by the case's DFT results, put about 0.3 eV or more under their route's top. Each relaxed hop was traced from end to end, in steps that move no atom by more than about 1 Å, so a short one may have no points but its ends and its top. No frequencies were calculated. Each energy is a single point on 34 k-points, with a search for lower electronic states, extrapolated from a smearing of 0.15 eV. There the program solves a few k-points and interpolates to the rest, and the search's trials take a coarser mesh. The other methods are such single points on r²SCAN's deciding structures, on 34 k-points, scaled to their own volume of Ru: PBEsol (360 eV, lengths × 0.9954) and RPBE (360 eV, lengths × 1.0116). Lengths, charges and moments are r²SCAN's. A route is a chain of hops that carries Cu on without end, at least partly along the named direction, and its migration barrier is its highest point over that defect's lowest form. A guest and its vacancy or extra atom travel together, within about half the cell's width, so routes on which they part are left out. Each activation energy counts from the lowest state in its own cell, so where the boundary binds the mover it can have a higher one than the crystal and still carry more. An activation energy adds the cost of forming that defect from the lowest state of Cu in the same cell, with the host's atoms taken from or given to the perfect crystal.", "known_errors": "In random cases without a gap, a second search, twice as hard and on another potential, changed the easiest direction's value by 0.03 eV on average (2% of the mean value), and by over 0.1 eV in 4 of 32, and the other direction's by 0.02 eV on average (1% of the mean value), and by over 0.1 eV in 3 of 32. In tests, mostly of metals' grain boundaries, a new search in a cell of about twice the area changed the easiest direction's value by 0.15 eV on average (8% of the mean value), and by over 0.1 eV in 7 of 12, and the other direction's by 0.13 eV on average (6% of the mean value), and by over 0.1 eV in 3 of 11. One ordered boundary or interface at 0 K isn't a real one, which is more disordered and has many routes.", "lab_check": "This sort missed its lab check, of activation energies in metals. Differences between guests in one metal were off by 0.41 eV, or 148% of their measured size. Differences between metals' self-diffusion were off by 0.50 eV, or 54% of their measured size. Most guests' measurements are of the triple product, which includes segregation, and were compared with the route's top over the guest in the perfect crystal. The median of three of our higher-energy boundaries stood for a polycrystal. Each was taken in its easiest direction, though a real polycrystal needs the harder ones too.", "clean_boundary": {"method": "r²SCAN", "crystal": "hcp", "disorientation_deg": 76.47, "energy_J_m2": 1.985, "excess_volume_A": 0.33, "work_of_separation_J_m2": 5.03, "roomiest_hole_radius_A": 2.19, "roomiest_hole_radius_in_the_bulk_A": 1.89, "repeat_in_coincidence_cells": 1, "found_by": "A search of 1,062 trials on interatomic potentials, ranked by the learned PET-MAD, varied the grains' slide, the boundary's number of atoms and its repeat, at the crystal's composition. r²SCAN relaxed the lowest candidates, and this is the lowest of those that ended soundly, or the simplest that ties with it."}, "in_the_perfect_crystal": [{"defect": "Cu on a site", "searched": {"PET-MAD": {"starts": 5, "forms": 1}, "r²SCAN": {"forms": 1}}, "forms": [{"form": "A", "Cu": {"neighbours_A": {"Ru": [2.65, 2.65, 2.65, 2.65, 2.65, 2.65, 2.71, 2.71, 2.71, 2.71, 2.71, 2.71]}, "next_atom_beyond_those_A": 3.78, "Voronoi_volume_A3": 13.6, "from_the_nearest_Ru_site_A": 0.0, "Bader_charge_e": 0.07}, "over_the_lowest_form_eV": {"r²SCAN": 0.0}}], "lowest_form_over_the_lowest_state_of_Cu_here_eV": {"r²SCAN": 0.0, "PBEsol": 0.0, "RPBE": 0.0}}, {"defect": "Cu in place of Ru, with one Ru vacancy", "searched": {"PET-MAD": {"starts": 40, "forms": 9, "paths": 29}, "r²SCAN": {"forms": 6, "paths": 2, "further_tops_looked_at": 2}}, "forms": [{"form": "A", "Cu": {"neighbours_A": {"Ru": [2.62, 2.62, 2.65, 2.67, 2.67, 2.67, 2.67, 2.7, 2.7, 2.72, 2.72]}, "next_atom_beyond_those_A": 3.76, "Voronoi_volume_A3": 14.6, "from_the_nearest_Ru_site_A": 0.03, "Bader_charge_e": 0.06}, "emptiest_Ru_site_before_it_was_emptied": {"neighbours_A": {"Ru": [2.64, 2.64, 2.64, 2.64, 2.64, 2.64, 2.7, 2.7, 2.7, 2.7, 2.7, 2.7]}, "next_atom_beyond_those_A": 3.78, "Voronoi_volume_A3": 13.5}, "nearest_atom_to_that_site_now_A": 2.61, "Cu_to_that_A": 2.62, "over_the_lowest_form_eV": {"r²SCAN": 0.0}}, {"form": "B", "Cu": {"neighbours_A": {"Ru": [2.64, 2.64, 2.64, 2.64, 2.65, 2.65, 2.69, 2.7, 2.71, 2.72, 2.76]}, "next_atom_beyond_those_A": 3.75, "Voronoi_volume_A3": 14.6, "from_the_nearest_Ru_site_A": 0.02, "Bader_charge_e": 0.05}, "emptiest_Ru_site_before_it_was_emptied": {"neighbours_A": {"Ru": [2.64, 2.64, 2.64, 2.64, 2.64, 2.64, 2.7, 2.7, 2.7, 2.7, 2.7, 2.7]}, "next_atom_beyond_those_A": 3.78, "Voronoi_volume_A3": 13.5}, "nearest_atom_to_that_site_now_A": 2.61, "Cu_to_that_A": 2.69, "over_the_lowest_form_eV": {"r²SCAN": 0.03}}], "lowest_form_over_the_lowest_state_of_Cu_here_eV": {"r²SCAN": 2.62, "PBEsol": 2.83, "RPBE": 2.45}, "main_hops": [{"hop": 1, "between_forms": ["A", "A"], "atoms_that_move_A": [["Cu", 2.59]], "Cu_at_the_top": {"neighbours_A": {"Ru": [2.42, 2.42, 2.42, 2.42]}, "next_atom_beyond_those_A": 2.97, "Voronoi_volume_A3": 17.1, "Bader_charge_e": 0.15}, "top_over_its_two_ends_eV": {"r²SCAN": [1.29, 1.29]}, "top_over_the_lowest_form_eV": {"r²SCAN": 1.29}}, {"hop": 2, "between_forms": ["A", "B"], "atoms_that_move_A": [["Ru", 2.6]], "Ru_at_the_top": {"neighbours_A": {"Ru": [2.42, 2.45, 2.46], "Cu": [2.48]}, "next_atom_beyond_those_A": 2.92, "Voronoi_volume_A3": 17.2, "Bader_charge_e": 0.05}, "top_over_its_two_ends_eV": {"r²SCAN": [2.12, 2.09]}, "top_over_the_lowest_form_eV": {"r²SCAN": 2.12}}], "lowest_route_in_any_direction": {"hops_in_a_repeat": 6, "repeat_A": 4.26, "highest_hop": 2, "migration_barrier_eV": {"r²SCAN": 2.12, "PBEsol": 2.18, "RPBE": 1.98}}}, {"defect": "Cu as an interstitial, or on a site beside an interstitial Ru atom", "not_calculated": "The learned potential put this defect's forms, and any routes that it found, over 1 eV above another's."}], "at_the_boundary": [{"defect": "Cu on a site", "searched": {"PET-MAD": {"starts": 22, "forms": 6}, "r²SCAN": {"forms": 4}}, "forms": [{"form": "A", "Cu": {"height_A": 0.0, "neighbours_A": {"Ru": [2.72, 2.72, 2.76, 2.76, 2.77, 2.77, 2.79, 2.79, 2.79, 2.8, 2.81, 2.81]}, "next_atom_beyond_those_A": 3.74, "Voronoi_volume_A3": 15.6, "from_the_nearest_Ru_site_A": 0.02, "Bader_charge_e": 0.07}, "over_the_lowest_form_eV": {"r²SCAN": 0.0}}], "lowest_form_over_the_lowest_state_of_Cu_here_eV": {"r²SCAN": 0.0, "PBEsol": 0.0, "RPBE": 0.0}}, {"defect": "Cu in place of Ru, with one Ru vacancy", "searched": {"PET-MAD": {"starts": 194, "forms": 167, "paths": 511}, "r²SCAN": {"forms": 23, "paths": 15, "further_tops_looked_at": 21}}, "forms": [{"form": "A", "Cu": {"height_A": 0.0, "neighbours_A": {"Ru": [2.7, 2.73, 2.73, 2.73, 2.73, 2.74, 2.78, 2.78, 2.79, 2.79, 2.83, 2.84]}, "next_atom_beyond_those_A": 3.76, "Voronoi_volume_A3": 15.4, "from_the_nearest_Ru_site_A": 0.05, "Bader_charge_e": 0.06}, "emptiest_Ru_site_before_it_was_emptied": {"height_A": 1.16, "neighbours_A": {"Ru": [2.32, 2.52, 2.55, 2.57, 2.61, 2.63, 2.64, 2.79, 2.8, 2.83]}, "next_atom_beyond_those_A": 3.63, "Voronoi_volume_A3": 14.0}, "nearest_atom_to_that_site_now_A": 1.98, "Cu_to_that_A": 4.69, "over_the_lowest_form_eV": {"r²SCAN": 0.0}}, {"form": "B", "Cu": {"height_A": 0.01, "neighbours_A": {"Ru": [2.68, 2.69, 2.71, 2.73, 2.73, 2.73, 2.75, 2.76, 2.77, 2.81, 2.82]}, "next_atom_beyond_those_A": 3.77, "Voronoi_volume_A3": 15.7, "from_the_nearest_Ru_site_A": 0.02, "Bader_charge_e": 0.03}, "emptiest_Ru_site_before_it_was_emptied": {"height_A": 1.16, "neighbours_A": {"Ru": [2.32, 2.52, 2.55, 2.57, 2.61, 2.63, 2.64, 2.79, 2.8, 2.83]}, "next_atom_beyond_those_A": 3.63, "Voronoi_volume_A3": 14.0}, "nearest_atom_to_that_site_now_A": 2.05, "Cu_to_that_A": 2.81, "over_the_lowest_form_eV": {"r²SCAN": 0.06}}, {"form": "C", "Cu": {"height_A": 1.2, "neighbours_A": {"Ru": [2.34, 2.47, 2.52, 2.55, 2.61, 2.62, 2.66, 2.77, 2.78, 2.83]}, "next_atom_beyond_those_A": 3.55, "Voronoi_volume_A3": 13.7, "from_the_nearest_Ru_site_A": 0.06, "Bader_charge_e": 0.02}, "emptiest_Ru_site_before_it_was_emptied": {"height_A": 1.16, "neighbours_A": {"Ru": [2.32, 2.52, 2.55, 2.57, 2.61, 2.63, 2.64, 2.79, 2.8, 2.83]}, "next_atom_beyond_those_A": 3.63, "Voronoi_volume_A3": 14.0}, "nearest_atom_to_that_site_now_A": 2.01, "Cu_to_that_A": 4.66, "over_the_lowest_form_eV": {"r²SCAN": 0.07}}, {"form": "D", "Cu": {"height_A": 1.21, "neighbours_A": {"Ru": [2.34, 2.47, 2.53, 2.56, 2.59, 2.62, 2.65, 2.77, 2.77, 2.83]}, "next_atom_beyond_those_A": 3.52, "Voronoi_volume_A3": 13.6, "from_the_nearest_Ru_site_A": 0.06, "Bader_charge_e": 0.01}, "emptiest_Ru_site_before_it_was_emptied": {"height_A": 1.16, "neighbours_A": {"Ru": [2.32, 2.52, 2.55, 2.57, 2.61, 2.63, 2.64, 2.79, 2.8, 2.83]}, "next_atom_beyond_those_A": 3.63, "Voronoi_volume_A3": 14.0}, "nearest_atom_to_that_site_now_A": 1.99, "Cu_to_that_A": 3.77, "over_the_lowest_form_eV": {"r²SCAN": 0.23}}, {"form": "E", "Cu": {"height_A": 1.77, "neighbours_A": {"Ru": [2.58, 2.62, 2.65, 2.66, 2.68, 2.68, 2.7, 2.71, 2.75, 2.75, 2.75]}, "next_atom_beyond_those_A": 3.57, "Voronoi_volume_A3": 14.6, "from_the_nearest_Ru_site_A": 0.04, "Bader_charge_e": 0.07}, "emptiest_Ru_site_before_it_was_emptied": {"height_A": 1.16, "neighbours_A": {"Ru": [2.32, 2.52, 2.55, 2.57, 2.61, 2.63, 2.64, 2.79, 2.8, 2.83]}, "next_atom_beyond_those_A": 3.63, "Voronoi_volume_A3": 14.0}, "nearest_atom_to_that_site_now_A": 2.02, "Cu_to_that_A": 4.6, "over_the_lowest_form_eV": {"r²SCAN": 0.36}}, {"form": "F", "Cu": {"height_A": 1.75, "neighbours_A": {"Ru": [2.58, 2.63, 2.63, 2.69, 2.71, 2.71, 2.73, 2.73, 2.74, 2.78]}, "next_atom_beyond_those_A": 3.52, "Voronoi_volume_A3": 15.9, "from_the_nearest_Ru_site_A": 0.07, "Bader_charge_e": 0.08}, "emptiest_Ru_site_before_it_was_emptied": {"height_A": 1.16, "neighbours_A": {"Ru": [2.32, 2.52, 2.55, 2.57, 2.61, 2.63, 2.64, 2.79, 2.8, 2.83]}, "next_atom_beyond_those_A": 3.63, "Voronoi_volume_A3": 14.0}, "nearest_atom_to_that_site_now_A": 2.02, "Cu_to_that_A": 2.6, "over_the_lowest_form_eV": {"r²SCAN": 0.39}}, {"form": "G", "Cu": {"height_A": 1.76, "neighbours_A": {"Ru": [2.59, 2.62, 2.62, 2.68, 2.69, 2.7, 2.7, 2.72, 2.73, 2.76, 2.76]}, "next_atom_beyond_those_A": 3.53, "Voronoi_volume_A3": 14.6, "from_the_nearest_Ru_site_A": 0.07, "Bader_charge_e": 0.07}, "emptiest_Ru_site_before_it_was_emptied": {"height_A": 1.16, "neighbours_A": {"Ru": [2.32, 2.52, 2.55, 2.57, 2.61, 2.63, 2.64, 2.79, 2.8, 2.83]}, "next_atom_beyond_those_A": 3.63, "Voronoi_volume_A3": 14.0}, "nearest_atom_to_that_site_now_A": 1.96, "Cu_to_that_A": 3.88, "over_the_lowest_form_eV": {"r²SCAN": 0.45}}, {"form": "H", "Cu": {"height_A": 1.8, "neighbours_A": {"Ru": [2.59, 2.63, 2.64, 2.64, 2.67, 2.69, 2.7, 2.72, 2.73, 2.74, 2.74]}, "next_atom_beyond_those_A": 3.72, "Voronoi_volume_A3": 14.7, "from_the_nearest_Ru_site_A": 0.06, "Bader_charge_e": 0.06}, "emptiest_Ru_site_before_it_was_emptied": {"height_A": 1.78, "neighbours_A": {"Ru": [2.6, 2.61, 2.63, 2.64, 2.66, 2.68, 2.68, 2.69, 2.75, 2.76, 2.8]}, "next_atom_beyond_those_A": 3.56, "Voronoi_volume_A3": 14.6}, "nearest_atom_to_that_site_now_A": 2.56, "Cu_to_that_A": 3.58, "over_the_lowest_form_eV": {"r²SCAN": 1.38}}, {"form": "I", "Cu": {"height_A": 1.78, "neighbours_A": {"Ru": [2.58, 2.62, 2.65, 2.67, 2.69, 2.71, 2.71, 2.72, 2.72, 2.73, 2.76]}, "next_atom_beyond_those_A": 3.59, "Voronoi_volume_A3": 14.7, "from_the_nearest_Ru_site_A": 0.05, "Bader_charge_e": 0.07}, "emptiest_Ru_site_before_it_was_emptied": {"height_A": 1.78, "neighbours_A": {"Ru": [2.6, 2.61, 2.63, 2.64, 2.66, 2.68, 2.68, 2.69, 2.75, 2.76, 2.8]}, "next_atom_beyond_those_A": 3.56, "Voronoi_volume_A3": 14.6}, "nearest_atom_to_that_site_now_A": 2.53, "Cu_to_that_A": 3.72, "over_the_lowest_form_eV": {"r²SCAN": 1.39}}], "lowest_form_over_the_lowest_state_of_Cu_here_eV": {"r²SCAN": 1.44, "PBEsol": 1.51, "RPBE": 1.33}, "main_hops": [{"hop": 1, "between_forms": ["F", "C"], "atoms_that_move_A": [["Cu", 2.63], ["Ru", 2.53]], "Cu_at_the_top": {"height_A": 0.89, "neighbours_A": {"Ru": [2.43, 2.48, 2.49, 2.55, 2.59, 2.63, 2.78, 2.86]}, "next_atom_beyond_those_A": 3.24, "Voronoi_volume_A3": 15.3, "Bader_charge_e": 0.07}, "top_over_its_two_ends_eV": {"r²SCAN": [0.91, 1.22]}, "top_over_the_lowest_form_eV": {"r²SCAN": 1.29}}, {"hop": 2, "between_forms": ["F", "D"], "atoms_that_move_A": [["Cu", 2.6], ["Ru", 2.56]], "Cu_at_the_top": {"height_A": 1.25, "neighbours_A": {"Ru": [2.36, 2.48, 2.5, 2.52, 2.69, 2.74, 2.8, 2.83]}, "next_atom_beyond_those_A": 3.04, "Voronoi_volume_A3": 15.3, "Bader_charge_e": 0.03}, "top_over_its_two_ends_eV": {"r²SCAN": [0.94, 1.1]}, "top_over_the_lowest_form_eV": {"r²SCAN": 1.32}}, {"hop": 3, "between_forms": ["F", "I"], "atoms_that_move_A": [["Ru", 2.51]], "Ru_at_the_top": {"height_A": 1.18, "neighbours_A": {"Ru": [2.36, 2.48, 2.5, 2.58, 2.68, 2.82, 3.0]}, "next_atom_beyond_those_A": 3.08, "Voronoi_volume_A3": 17.1, "Bader_charge_e": 0.05}, "top_over_its_two_ends_eV": {"r²SCAN": [1.17, 0.17]}, "top_over_the_lowest_form_eV": {"r²SCAN": 1.56}}, {"hop": 4, "between_forms": ["I", "E"], "atoms_that_move_A": [["Ru", 2.56]], "Ru_at_the_top": {"height_A": 1.22, "neighbours_A": {"Ru": [2.35, 2.44, 2.49, 2.63, 2.65, 2.79, 2.86, 2.92]}, "next_atom_beyond_those_A": 3.14, "Voronoi_volume_A3": 16.2, "Bader_charge_e": 0.02}, "top_over_its_two_ends_eV": {"r²SCAN": [0.25, 1.28]}, "top_over_the_lowest_form_eV": {"r²SCAN": 1.64}}, {"hop": 5, "between_forms": ["H", "G"], "atoms_that_move_A": [["Ru", 2.53]], "Ru_at_the_top": {"height_A": 1.2, "neighbours_A": {"Ru": [2.35, 2.43, 2.5, 2.56, 2.73, 2.77, 2.82]}, "next_atom_beyond_those_A": 3.01, "Voronoi_volume_A3": 16.3, "Bader_charge_e": 0.02}, "top_over_its_two_ends_eV": {"r²SCAN": [0.29, 1.23]}, "top_over_the_lowest_form_eV": {"r²SCAN": 1.67}}], "lowest_route_along_[1-100]": {"hops_in_a_repeat": 10, "repeat_A": {"[1-100]": 4.68, "[22-4-3]": 0.0}, "highest_hop": 4, "migration_barrier_eV": {"r²SCAN": 1.64, "PBEsol": 1.71, "RPBE": 1.54}}, "lowest_route_along_[22-4-3]": {"hops_in_a_repeat": 22, "repeat_A": {"[1-100]": 0.0, "[22-4-3]": 6.89}, "highest_hop": 5, "migration_barrier_eV": {"r²SCAN": 1.67, "PBEsol": 1.75, "RPBE": 1.57}}}, {"defect": "Cu as an interstitial, or on a site beside an interstitial Ru atom", "searched": {"PET-MAD": {"starts": 139, "forms": 28, "paths": 373}, "r²SCAN": {"forms": 7, "paths": 8, "further_tops_looked_at": 3}}, "forms": [{"form": "A", "Cu": {"height_A": 0.0, "neighbours_A": {"Ru": [2.31, 2.31, 2.43, 2.43, 2.46, 2.46, 2.52, 2.57, 2.72]}, "next_atom_beyond_those_A": 3.08, "Voronoi_volume_A3": 11.7, "from_the_nearest_Ru_site_A": 2.06, "Bader_charge_e": -0.03}, "over_the_lowest_form_eV": {"r²SCAN": 0.0}}, {"form": "B", "Cu": {"height_A": 1.24, "neighbours_A": {"Ru": [2.43, 2.47, 2.49, 2.54, 2.57, 2.6, 2.61, 2.75, 2.86, 2.88, 2.91]}, "next_atom_beyond_those_A": 3.54, "Voronoi_volume_A3": 13.5, "from_the_nearest_Ru_site_A": 0.19, "Bader_charge_e": 0.04}, "Ru_atom_farthest_off_a_site": {"height_A": 0.1, "neighbours_A": {"Ru": [2.29, 2.38, 2.47, 2.48, 2.49, 2.49, 2.61, 2.69], "Cu": [2.49]}, "next_atom_beyond_those_A": 3.02, "Voronoi_volume_A3": 12.0, "from_the_nearest_Ru_site_A": 1.96}, "Cu_to_that_A": 2.49, "host_atoms_well_off_their_sites": 1, "over_the_lowest_form_eV": {"r²SCAN": 0.62}}, {"form": "C", "Cu": {"height_A": 1.26, "neighbours_A": {"Ru": [2.42, 2.44, 2.44, 2.47, 2.57, 2.59, 2.7, 2.72, 2.95, 3.03, 3.04]}, "next_atom_beyond_those_A": 3.41, "Voronoi_volume_A3": 13.7, "from_the_nearest_Ru_site_A": 0.27, "Bader_charge_e": 0.03}, "Ru_atom_farthest_off_a_site": {"height_A": 0.07, "neighbours_A": {"Ru": [2.32, 2.38, 2.43, 2.49, 2.52, 2.53, 2.59, 2.78], "Cu": [2.44]}, "next_atom_beyond_those_A": 3.02, "Voronoi_volume_A3": 12.1, "from_the_nearest_Ru_site_A": 2.02}, "Cu_to_that_A": 2.44, "host_atoms_well_off_their_sites": 1, "over_the_lowest_form_eV": {"r²SCAN": 0.63}}, {"form": "D", "Cu": {"height_A": 0.0, "neighbours_A": {"Ru": [2.54, 2.67, 2.67, 2.72, 2.72, 2.75, 2.75, 2.86, 2.86, 3.0, 3.01, 3.01, 3.01]}, "next_atom_beyond_those_A": 3.62, "Voronoi_volume_A3": 15.3, "from_the_nearest_Ru_site_A": 0.2, "Bader_charge_e": 0.08}, "Ru_atom_farthest_off_a_site": {"height_A": 0.0, "neighbours_A": {"Ru": [2.36, 2.36, 2.43, 2.43, 2.5, 2.5, 2.63, 2.79], "Cu": [2.54]}, "next_atom_beyond_those_A": 3.07, "Voronoi_volume_A3": 12.2, "from_the_nearest_Ru_site_A": 2.1}, "Cu_to_that_A": 2.54, "host_atoms_well_off_their_sites": 1, "over_the_lowest_form_eV": {"r²SCAN": 0.85}}], "lowest_form_over_the_lowest_state_of_Cu_here_eV": {"r²SCAN": 0.52, "PBEsol": 0.45, "RPBE": 0.59}, "main_hops": [{"hop": 1, "between_forms": ["A", "B"], "atoms_that_move_A": [["Ru", 2.26], ["Cu", 2.22]], "Cu_at_the_top": {"height_A": 0.3, "neighbours_A": {"Ru": [2.3, 2.35, 2.5, 2.51, 2.51, 2.58, 2.7, 2.71, 2.85]}, "next_atom_beyond_those_A": 3.14, "Voronoi_volume_A3": 13.5, "Bader_charge_e": 0.02}, "top_over_its_two_ends_eV": {"r²SCAN": [1.84, 1.22]}, "top_over_the_lowest_form_eV": {"r²SCAN": 1.84}}, {"hop": 2, "between_forms": ["A", "C"], "atoms_that_move_A": [["Cu", 2.28], ["Ru", 2.14]], "Cu_at_the_top": {"height_A": 0.21, "neighbours_A": {"Ru": [2.3, 2.33, 2.46, 2.52, 2.53, 2.57, 2.71, 2.76, 2.79]}, "next_atom_beyond_those_A": 2.95, "Voronoi_volume_A3": 13.3, "Bader_charge_e": 0.02}, "top_over_its_two_ends_eV": {"r²SCAN": [1.85, 1.22]}, "top_over_the_lowest_form_eV": {"r²SCAN": 1.85}}, {"hop": 3, "between_forms": ["B", "C"], "atoms_that_move_A": [["Ru", 2.35], ["Ru", 2.25]], "Ru_at_the_top": {"height_A": 0.59, "neighbours_A": {"Cu": [2.33], "Ru": [2.34, 2.52, 2.52, 2.65, 2.66, 2.85, 2.88]}, "next_atom_beyond_those_A": 3.05, "Voronoi_volume_A3": 14.7, "Bader_charge_e": 0.0}, "top_over_its_two_ends_eV": {"r²SCAN": [1.29, 1.27]}, "top_over_the_lowest_form_eV": {"r²SCAN": 1.9}}, {"hop": 4, "between_forms": ["one that isn't listed", "one that isn't listed"], "atoms_that_move_A": [["Ru", 1.74]], "Ru_at_the_top": {"height_A": 0.65, "neighbours_A": {"Ru": [2.33, 2.34, 2.56, 2.62, 2.72, 2.8, 2.9], "Cu": [2.53]}, "next_atom_beyond_those_A": 3.0, "Voronoi_volume_A3": 14.7, "Bader_charge_e": -0.01}, "top_over_the_lowest_form_eV": {"r²SCAN": 2.16}}, {"hop": 5, "between_forms": ["A", "D"], "atoms_that_move_A": [["Cu", 2.59], ["Ru", 2.34]], "Cu_at_the_top": {"height_A": 0.0, "neighbours_A": {"Ru": [2.27, 2.36, 2.36, 2.46, 2.46]}, "next_atom_beyond_those_A": 2.72, "Voronoi_volume_A3": 14.1, "Bader_charge_e": 0.04}, "top_over_its_two_ends_eV": {"r²SCAN": [2.19, 1.34]}, "top_over_the_lowest_form_eV": {"r²SCAN": 2.19}}], "lowest_route_along_[1-100]": {"hops_in_a_repeat": 8, "repeat_A": {"[1-100]": 4.68, "[22-4-3]": 0.0}, "highest_hop": 5, "migration_barrier_eV": {"r²SCAN": 2.19, "PBEsol": 2.32, "RPBE": 1.98}}, "lowest_route_along_[22-4-3]": {"hops_in_a_repeat": 6, "repeat_A": {"[1-100]": 0.0, "[22-4-3]": 6.89}, "highest_hop": 3, "migration_barrier_eV": {"r²SCAN": 1.9, "PBEsol": 1.97, "RPBE": 1.71}}}], "result": {"in the perfect crystal": {"carried_in_r²SCAN_by": "Cu in place of Ru, with one Ru vacancy", "activation_energy_eV": {"r²SCAN": 4.74, "PBEsol": 5.02, "RPBE": 4.43}}, "along [1-100]": {"carried_in_r²SCAN_by": "Cu as an interstitial, or on a site beside an interstitial Ru atom", "activation_energy_eV": {"r²SCAN": 2.71, "PBEsol": 2.77, "RPBE": 2.57}}, "along [22-4-3]": {"carried_in_r²SCAN_by": "Cu as an interstitial, or on a site beside an interstitial Ru atom", "activation_energy_eV": {"r²SCAN": 2.42, "PBEsol": 2.42, "RPBE": 2.31}}, "easiest_top_over_the_lowest_state_in_the_perfect_crystal_eV": {"r²SCAN": 1.82, "PBEsol": 1.84, "RPBE": 1.71}, "easiest_direction_less_the_perfect_crystal_eV": {"r²SCAN": -2.33, "PBEsol": -2.6, "RPBE": -2.13}, "with_the_segregation_energy_counted": {"about": "That difference plus the segregation energy is the change in the activation energy of the flux of Cu, while it's dilute and in equilibrium with the perfect crystal. A strongly bound one soon fills its sites, and then gains less.", "easiest_direction_less_the_perfect_crystal_eV": {"r²SCAN": -2.92, "PBEsol": -3.18, "RPBE": -2.72}, "agreement": "The methods agree on the sign. In r²SCAN, PBEsol and RPBE that flux has a lower activation energy along the boundary. They span 0.46 eV, or 14% of the largest."}, "log10_rates": {"about": "The common logarithm of (kT/h) exp(−E/kT), per second, with that activation energy as E. The prefactor is assumed, and entropies and correlation are left out, so it may be off by a few powers of ten.", "at_100_C": {"easiest direction": {"r²SCAN": -19.8, "PBEsol": -19.8, "RPBE": -18.3, "spread": 1.5}, "perfect crystal": {"r²SCAN": -51.1, "PBEsol": -54.9, "RPBE": -46.9, "spread": 8.0}}, "at_400_C": {"easiest direction": {"r²SCAN": -5.0, "PBEsol": -5.0, "RPBE": -4.1, "spread": 0.9}, "perfect crystal": {"r²SCAN": -22.3, "PBEsol": -24.4, "RPBE": -20.0, "spread": 4.4}}}}, "structures": {"of": "Cu as an interstitial, or on a site beside an interstitial Ru atom, at the boundary, relaxed in r²SCAN", "cell_A": [[4.6836, -6.8859, 0.0], [4.6836, 6.8859, 0.0], [0.0, 0.0, 25.7668]], "boundary_at_z_A": 12.88, "symbols": "Ru Ru Ru Ru Ru Ru Ru Ru Ru Ru Ru Ru Ru Ru Ru Ru Ru Ru Ru Ru Ru Ru Ru Ru Ru Ru Ru Ru Ru Ru Ru Ru Ru Ru Ru Ru Ru Ru Ru Ru Ru Ru Ru Ru Ru Ru Ru Ru Ru Ru Ru Ru Ru Ru Ru Ru Ru Ru Ru Ru Ru Ru Ru Ru Ru Ru Ru Ru Ru Ru Ru Ru Ru Ru Ru Ru Ru Ru Ru Ru Ru Ru Ru Ru Ru Ru Ru Ru Ru Ru Ru Ru Ru Ru Ru Ru Ru Ru Ru Ru Ru Ru Ru Ru Ru Ru Ru Ru Ru Ru Ru Ru Ru Ru Ru Ru Ru Ru Ru Ru Cu", "lowest_form_A": [[2.74, 0.72, 0.0], [4.29, 4.16, 0.0], [0.39, 1.71, 1.16], [1.95, 5.15, 1.16], [4.28, 6.17, 1.78], [2.75, 2.72, 1.78], [2.75, 2.72, 23.99], [4.28, 6.17, 23.99], [1.95, 5.15, 24.6], [0.39, 1.71, 24.6], [7.42, 0.72, 0.0], [8.97, 4.16, 0.0], [5.08, 1.71, 1.16], [6.63, 5.15, 1.16], [8.96, 6.17, 1.78], [7.43, 2.72, 1.78], [7.43, 2.72, 23.99], [8.96, 6.17, 23.99], [6.63, 5.15, 24.6], [5.08, 1.71, 24.6], [1.98, 0.39, 2.61], [0.36, 3.83, 2.61], [4.25, 1.44, 3.54], [2.77, 4.89, 3.55], [0.39, 5.95, 4.32], [1.95, 2.51, 4.32], [2.72, 0.12, 5.17], [4.3, 3.56, 5.16], [1.95, 4.64, 5.99], [0.4, 1.19, 5.98], [2.74, 2.24, 6.84], [4.29, 5.68, 6.84], [0.38, 3.31, 7.66], [1.96, 6.75, 7.67], [2.73, 4.39, 8.52], [4.29, 0.91, 8.51], [0.43, 5.42, 9.31], [1.96, 2.02, 9.26], [2.7, 6.49, 10.25], [4.31, 3.02, 10.22], [1.92, 4.14, 11.09], [0.46, 0.7, 10.84], [2.72, 1.72, 11.71], [4.28, 5.08, 11.69], [1.86, 6.14, 12.88], [0.4, 2.73, 12.88], [4.28, 5.08, 14.08], [2.72, 1.72, 14.06], [0.46, 0.7, 14.93], [1.92, 4.14, 14.67], [2.7, 6.49, 15.52], [4.31, 3.02, 15.54], [0.43, 5.42, 16.46], [1.96, 2.02, 16.5], [4.29, 0.91, 17.26], [2.74, 4.39, 17.25], [1.96, 6.76, 18.1], [0.38, 3.31, 18.11], [2.74, 2.24, 18.93], [4.29, 5.68, 18.93], [1.95, 4.64, 19.78], [0.4, 1.19, 19.79], [4.3, 3.56, 20.6], [2.72, 0.12, 20.6], [1.95, 2.51, 21.45], [0.39, 5.95, 21.45], [4.26, 1.44, 22.22], [2.77, 4.89, 22.22], [1.98, 0.39, 23.16], [0.36, 3.83, 23.16], [6.66, 0.39, 2.61], [5.04, 3.83, 2.61], [8.94, 1.44, 3.54], [7.45, 4.89, 3.55], [5.07, 5.95, 4.32], [6.63, 2.51, 4.32], [7.41, 0.12, 5.17], [8.98, 3.57, 5.17], [6.63, 4.64, 5.98], [5.08, 1.19, 5.99], [7.41, 2.25, 6.84], [8.97, 5.68, 6.85], [5.06, 3.3, 7.66], [6.64, 6.76, 7.66], [7.41, 4.36, 8.52], [8.97, 0.92, 8.46], [5.09, 5.43, 9.29], [6.58, 1.98, 9.28], [7.4, 6.5, 10.23], [9.0, 3.04, 10.22], [6.59, 4.17, 11.06], [5.07, 0.68, 11.06], [7.32, 1.82, 11.68], [8.95, 5.15, 11.71], [6.63, 6.15, 12.88], [5.05, 2.7, 12.88], [8.95, 5.15, 14.06], [7.32, 1.82, 14.09], [5.07, 0.68, 14.71], [6.6, 4.18, 14.7], [7.4, 6.5, 15.54], [9.0, 3.04, 15.55], [5.09, 5.43, 16.48], [6.58, 1.98, 16.49], [8.97, 0.92, 17.3], [7.41, 4.36, 17.25], [6.64, 6.76, 18.11], [5.06, 3.3, 18.11], [7.41, 2.25, 18.93], [8.97, 5.68, 18.92], [6.63, 4.64, 19.78], [5.08, 1.19, 19.78], [8.98, 3.56, 20.6], [7.41, 0.12, 20.6], [6.64, 2.51, 21.45], [5.07, 5.95, 21.45], [8.94, 1.44, 22.22], [7.45, 4.89, 22.22], [6.66, 0.39, 23.16], [5.04, 3.83, 23.16], [-0.55, 0.34, 12.88]], "top_of_the_easiest_route_A": [[2.74, 0.72, 0.0], [4.29, 4.16, 0.0], [0.39, 1.71, 1.16], [1.95, 5.15, 1.16], [4.28, 6.17, 1.78], [2.75, 2.72, 1.78], [2.75, 2.72, 23.99], [4.28, 6.17, 23.99], [1.95, 5.15, 24.6], [0.39, 1.71, 24.6], [7.42, 0.72, 0.0], [8.97, 4.16, 0.0], [5.08, 1.71, 1.16], [6.63, 5.15, 1.16], [8.96, 6.17, 1.78], [7.43, 2.72, 1.78], [7.43, 2.72, 23.99], [8.96, 6.17, 23.99], [6.63, 5.15, 24.6], [5.08, 1.71, 24.6], [1.99, 0.38, 2.6], [0.37, 3.82, 2.6], [4.27, 1.43, 3.54], [2.79, 4.87, 3.54], [0.42, 5.93, 4.31], [1.98, 2.49, 4.32], [2.75, 0.09, 5.17], [4.33, 3.53, 5.17], [1.98, 4.6, 5.98], [0.43, 1.16, 5.98], [2.78, 2.19, 6.84], [4.33, 5.64, 6.83], [0.44, 3.26, 7.65], [2.02, 6.7, 7.64], [2.79, 4.3, 8.51], [4.36, 0.86, 8.53], [0.5, 5.38, 9.22], [1.99, 1.92, 9.31], [2.75, 6.41, 10.19], [4.39, 2.99, 10.22], [2.12, 3.98, 11.02], [0.46, 0.64, 11.04], [2.86, 1.58, 11.7], [4.33, 5.11, 11.69], [2.07, 6.23, 12.84], [0.5, 2.64, 12.79], [4.24, 5.24, 14.08], [2.73, 1.69, 14.06], [0.36, 0.74, 14.7], [1.88, 4.18, 14.66], [2.65, 6.52, 15.58], [4.17, 3.18, 15.55], [0.33, 5.5, 16.33], [1.86, 2.02, 16.46], [4.24, 0.97, 17.28], [2.64, 4.4, 17.25], [1.9, 6.77, 18.1], [0.34, 3.37, 18.09], [2.69, 2.29, 18.93], [4.23, 5.72, 18.94], [1.91, 4.67, 19.78], [0.36, 1.23, 19.77], [4.27, 3.59, 20.6], [2.7, 0.15, 20.6], [1.93, 2.53, 21.45], [0.37, 5.98, 21.45], [4.24, 1.47, 22.22], [2.75, 4.91, 22.23], [1.98, 0.4, 23.16], [0.35, 3.84, 23.16], [6.67, 0.38, 2.6], [5.05, 3.82, 2.6], [8.96, 1.43, 3.54], [7.47, 4.87, 3.54], [5.1, 5.93, 4.31], [6.66, 2.49, 4.31], [7.44, 0.09, 5.16], [9.01, 3.54, 5.16], [6.66, 4.6, 5.98], [5.12, 1.16, 5.98], [7.46, 2.2, 6.83], [9.02, 5.65, 6.81], [5.12, 3.26, 7.65], [6.69, 6.7, 7.67], [7.48, 4.31, 8.47], [9.02, 0.89, 8.49], [5.13, 5.41, 9.26], [6.68, 1.94, 9.28], [7.48, 6.41, 10.2], [9.06, 2.96, 10.17], [6.63, 4.05, 10.9], [5.14, 0.63, 11.1], [7.5, 1.65, 11.69], [8.86, 6.2, 13.48], [6.41, 6.26, 12.91], [5.1, 2.74, 12.85], [7.78, 3.98, 13.02], [7.35, 1.72, 14.09], [5.12, 0.92, 14.89], [6.46, 4.13, 14.96], [7.31, 6.53, 15.6], [8.95, 3.09, 15.53], [5.01, 5.54, 16.52], [6.62, 2.08, 16.57], [8.91, 1.02, 17.26], [7.39, 4.42, 17.3], [6.6, 6.8, 18.13], [5.01, 3.37, 18.11], [7.38, 2.28, 18.97], [8.95, 5.74, 18.91], [6.59, 4.67, 19.79], [5.05, 1.23, 19.79], [8.96, 3.6, 20.6], [7.37, 0.15, 20.61], [6.61, 2.54, 21.46], [5.05, 5.98, 21.45], [8.92, 1.47, 22.22], [7.44, 4.91, 22.22], [6.66, 0.39, 23.16], [5.03, 3.84, 23.16], [4.67, -1.85, 11.52]]}, "run_times": ["search for forms and paths on the learned potential PET-MAD, 22 runs (95 to 121 atoms): 2 to 3,589 s each on 8 vCPUs (AMD EPYC, Intel Xeon).", "search for forms and paths on the learned potential PET-MAD, 2 runs (119 to 121 atoms): 1,719 to 1,763 s each on 16 vCPUs (AMD EPYC).", "r²SCAN relaxations of forms, paths and saddles in the DFT code, 75 runs (95 to 121 atoms): 133 to 3,152 s each on 8 vCPUs (AMD EPYC, Intel Xeon).", "r²SCAN single point, with a search for lower electronic states, in the DFT code, 25 runs (119 to 121 atoms): 40 to 54 s each on one H200.", "PBEsol stresses of the perfect crystal, for its lattice, in the DFT code (2 atoms): 13 s on 16 vCPUs (AMD EPYC).", "PBEsol single point, with a search for lower electronic states, in the DFT code, 11 runs (119 to 121 atoms): 20 to 26 s each on one H200.", "RPBE stresses of the perfect crystal, for its lattice, in the DFT code (2 atoms): 13 s on 16 vCPUs (AMD EPYC).", "RPBE single point, with a search for lower electronic states, in the DFT code, 11 runs (119 to 121 atoms): 20 to 22 s each on one H200.", "r²SCAN single point, with a search for lower electronic states, in the DFT code, 6 runs (95 to 96 atoms): 554 to 676 s each on 8 vCPUs (AMD EPYC).", "PBEsol single point, with a search for lower electronic states, in the DFT code, 5 runs (95 to 96 atoms): 238 to 297 s each on 8 vCPUs (AMD EPYC).", "RPBE single point, with a search for lower electronic states, in the DFT code, 5 runs (95 to 96 atoms): 251 to 352 s each on 8 vCPUs (AMD EPYC)."]}